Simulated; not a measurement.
{"property": "ideal tensile strength", "host": "TaAl3", "host_structure": "D0₂₂", "load": "tension along [1 0 0]", "series": ["Ideal strengths of D0₂₂ TaAl3", "The ideal strength of D0₂₂ crystals in tension along [1 0 0]"], "definition": "The crystal is stretched along [1 0 0], which is z, with its atoms and the other five stresses relaxed. The x axis is along [0 1 0]. The ideal strength is the first peak of the true stress against the engineering strain, along a path that keeps the cell's periodicity and the symmetry that the load leaves. It is an upper bound for a crystal with no defects, and real ones usually fail far below it.", "method": "r²SCAN, PBEsol and RPBE each relaxed the crystal and followed its own path, in VASP 6.6.1 (a patched build), in a cell of 4 atoms with 3,087 k-points and Methfessel–Paxton smearing of 0.2 eV. All values are from plane waves to 600 eV and the PAW datasets Ta_sv_GW and Al. Stresses were corrected for the basis's Pulay stress. An optimiser of ours relaxed whatever the load's symmetry leaves free, until what was left should change the stress by about 1% or 0.02 GPa, though a point, even the peak, can be some 6% high where the crystal is about to give way. The highest point was then nudged, within that symmetry, and relaxed again more tightly. A fall of under 2% or 0.12 GPa isn't counted as a peak. The peak is the highest calculated point, so its strain can be off by half a step, and its stress can be about 2% low. The runs had no spin, and at the highest stress a start from parallel moments found no lower state. r²SCAN's path was tested near its highest stress, and further back if it was unstable there. The test took the phonons by finite displacements (Phonopy), at the 8 wavevectors of a supercell of 32 atoms with 128 k-points, and long waves in every direction from the elastic constants under that stress. It misses instabilities at other wavevectors, and any that has healed by that strain. Wavevectors are in the conventional cell's reciprocal vectors. There is no spin–orbit coupling, zero-point motion or temperature.", "known_errors": "On the cases calculated so far, the main method missed its check against published measurements, most of them taken from abstracts or at second hand: the limit in tension should be at least the strength of the best whiskers, nanowires and sheets, and was 2.4 times that at the median of 31 axes. But it was over 10% below in 5, mostly fcc metals along [1 1 0], whose measurements are themselves doubtful. Over all, the order was right in 84% of the pairs whose measurements differ by over 30%. In a sample of cases, a finer k-mesh with less smearing moved most peaks by under 1%, but several metals' by up to 7%. Where a curve pauses, the mesh can also decide whether that pause counts as the first peak, and so change the value severalfold. Single points in a second code, our DFT code, on the same structures gave most peak stresses within 2%, and all over 1 GPa within 6%. A metal's first slope is less certain than its peak. ", "peak_stress_GPa": {"r2SCAN": 23.6, "PBEsol": 20.6, "RPBE": 19.2}, "agreement": "The methods span 4.4 GPa, or 21% of their mean size.", "strain_at_the_peak_percent": {"r2SCAN": 14.6, "PBEsol": 13.8, "RPBE": 13.8}, "how_the_path_ends": {"r2SCAN, PBEsol and RPBE": "The stress passes through a smooth peak."}, "earlier_instability": "In r²SCAN the path becomes unstable at about 13.5% strain and 23.1 GPa, which is 98% of its highest stress, by a soft phonon at q = (0.5, 0.5, 0). Beyond that the crystal would leave this path. It may fail there, or turn into a less symmetric form that carries more, which wasn't followed.", "peak_stress_over_modulus_under_this_load_r2SCAN": 0.104, "unstrained_crystal": {"space_group": "I4/mmm (139)", "conventional_cell_to_which_the_indices_refer": {"r2SCAN": {"a_ang": 3.833, "c_ang": 8.496}, "PBEsol": {"a_ang": 3.83, "c_ang": 8.503}, "RPBE": {"a_ang": 3.882, "c_ang": 8.61}}, "modulus_under_this_load_from_the_elastic_constants_r2SCAN_GPa": 227, "the_same_from_a_parabola_through_the_path's_first_three_points_r2SCAN_GPa": 226, "structure_r2SCAN": {"cell_ang": [[1.916, 4.248, -1.916], [-1.916, 4.248, 1.916], [1.916, -4.248, 1.916]], "atoms_ang": ["Ta 0.000 0.000 0.000", "Al 0.000 4.248 0.000", "Al 1.916 2.124 0.000", "Al 0.000 2.124 1.916"]}}, "path_r2SCAN": {"columns": ["strain_percent", "stress_GPa", "energy_meV_per_atom", "volume_change_percent", "strain_along_x_percent", "strain_along_y_percent", "the_Ta–Al_bond_that_stretches_most_ang"], "rows": ["0.0 | 0.02 | 0.0 | 0.0 | 0.0 | 0.0 | 2.861", "1.0 | 2.27 | 1.1 | 0.5 | -0.3 | -0.1 | 2.872", "2.5 | 5.6 | 6.8 | 1.4 | -0.8 | -0.3 | 2.891", "5.0 | 10.9 | 26.6 | 2.8 | -1.6 | -0.5 | 2.924", "7.5 | 15.6 | 58.2 | 4.4 | -2.3 | -0.6 | 2.958", "10.0 | 19.5 | 99.5 | 5.9 | -3.2 | -0.6 | 2.994", "12.5 | 22.5 | 148.4 | 7.2 | -4.3 | -0.4 | 3.033", "13.8 | 23.3 | 174.9 | 7.7 | -5.3 | 0.0 | 3.055", "14.6 | 23.6 | 193.9 | 8.1 | -5.9 | 0.2 | 3.071", "15.0 | 23.5 | 201.9 | 8.1 | -6.3 | 0.4 | 3.078", "15.6 | 23.1 | 215.0 | 8.2 | -7.0 | 0.7 | 3.09", "16.2 | 20.7 | 227.5 | 7.6 | -8.8 | 1.5 | 3.108", "17.5 | -1.98 | 214.8 | 1.5 | -19.2 | 6.8 | 3.182"]}, "tests_of_stability_r2SCAN": {"columns": ["strain_percent", "lowest_phonon", "stiffness_of_the_softest_long_wave_GPa"], "rows": ["10.0 | 2.00 THz at q = (0, 0, 1) | 47.1", "12.5 | 1.33 THz at q = (0, 0, 1) | 27.3", "13.8 | 0.68i THz at q = (0.5, 0.5, 0) | 18.9"]}, "path_PBEsol_strain_percent_and_stress_GPa": "0.0 -0.01; 1.0 2.14; 2.5 5.27; 5.0 10.2; 7.5 14.6; 10.0 18.1; 12.5 20.4; 13.8 20.6; 14.4 20.4; 15.0 19.3", "path_RPBE_strain_percent_and_stress_GPa": "0.0 0.0; 1.0 2.0; 2.5 4.91; 5.0 9.48; 7.5 13.5; 10.0 16.8; 12.5 19.1; 13.8 19.2; 14.4 19.0; 15.0 18.2", "at_the_highest_stress_r2SCAN": {"space_group": "Immm (71)", "stresses_xx_yy_zz_yz_xz_xy_GPa_tension_positive": [0.03, 0.04, 23.6, 0.0, 0.0, 0.0], "bonds_in_the_cell_with_their_lengths_unstrained_and_here_ang": ["4 Ta–Al: 2.86 to 3.07", "4 Al–Al: 2.86 to 3.05", "4 Ta–Al: 2.71 to 2.84", "4 Al–Al: 2.71 to 2.84", "4 Al–Al: 2.86 to 2.80", "4 Ta–Al: 2.86 to 2.78"], "structure": {"cell_ang": [[1.803, 4.257, -2.197], [-1.803, 4.257, 2.197], [1.803, -4.257, 2.197]], "atoms_ang": ["Ta 0.000 0.000 0.000", "Al 0.000 4.257 0.000", "Al 1.803 2.110 0.000", "Al 0.000 2.146 2.197"]}}, "run_times": ["r²SCAN relaxation of the crystal, in VASP (4 atoms): 631 s on 16 vCPUs (AMD EPYC).", "r²SCAN relaxations along the path, in VASP, 3 runs (4 atoms): 920 to 1,294 s each on 16 vCPUs (AMD EPYC).", "r²SCAN single point at the peak, and a trial of moments, in VASP (4 atoms): 612 s on 16 vCPUs (AMD EPYC).", "r²SCAN phonons and stiffness of the unstrained crystal, in VASP (32 atoms): 1,838 s on 32 vCPUs (Intel Xeon).", "r²SCAN phonons and stiffness of the strained crystal, in VASP, 3 runs (32 atoms): 3,781 to 4,214 s each on 32 vCPUs (AMD EPYC, Intel Xeon).", "PBEsol relaxation of the crystal, in VASP (4 atoms): 64 s on 16 vCPUs (AMD EPYC).", "PBEsol relaxations along the path, in VASP (4 atoms): 755 s on 16 vCPUs (AMD EPYC).", "RPBE relaxation of the crystal, in VASP (4 atoms): 93 s on 16 vCPUs (AMD EPYC).", "RPBE relaxations along the path, in VASP (4 atoms): 987 s on 16 vCPUs (AMD EPYC)."]}